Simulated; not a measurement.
{"material": "P6₃mc GaN(0001)A on Fm-3m CaF₂(111)", "family": "junctions of semiconductors and insulators", "design": {"substrate": "CaF2", "film": "GaN", "fit": 1}, "method": "One abrupt interface between two stoichiometric slabs in vacuum, at 0 K, with the film strained to the substrate. Indices are on the axes of each space group's standard setting. Each crystal was relaxed beforehand in r²SCAN+rVV10 in VASP. The learned potential PET-MAD ranked its faces and endings, and with D3 chose the arrangement, and but for magnetic metals and some other magnets set the film's thinning and inner displacements and each slab's far face, which DFT holds as they are. r²SCAN+rVV10 in our DFT code (PAW, 480 eV, dipole correction) relaxed up to 6 Å on each side of the interface, and the same atoms of each slab alone, for up to three pairs of endings. The values are those of the pair with the highest work of separation less the cost of its two cuts, which is the potential's less what the bare slabs gain in DFT. Band edges are those of the unstrained bulk crystals in HSE06, plus any spin–orbit shift from r²SCAN in VASP, lined up by the atoms' potentials in each slab's middle, and followed to the interface along any field there.", "check_against_measurements": {"summary": "The valence offsets were compared with published measurements on 103 pairs, whatever face was measured, and the conduction offsets on 40, many of them derived from measured gaps. They were 0.91 and 0.93 eV off (root mean square). Half of the valence offsets were within 0.38 eV, but 19 missed by over 1 eV, and the worst by 3.9 eV. Sorted afterwards, those with a face that is said to be made neutral by a partly filled plane, or with a warning of a field, did no better than predicting no change, and those with a gap of over 6 eV were about 1.2 eV off. The work and the dipole are unchecked. About a fifth of the library was added after this comparison: most of its magnets, ordered alloys and semimetals, every crystal of over 24 atoms, and those with Pr, Nd or a noble gas.", "properties": {"valence offset": {"bar": "missed, with a mean error in a change of 0.92 eV, against a bar of 0.35 and 1.76 for predicting no change", "least_change_taken_as_resolved": "0.95 eV"}, "conduction offset": {"bar": "missed, with a mean error in a change of 0.70 eV, against a bar of 0.35 and 1.42 for predicting no change", "least_change_taken_as_resolved": "0.95 eV"}}}, "known_limit": "Our DFT code often warns that a k-mesh, which is shifted off Γ, lacks the crystal's symmetry. For 107 bulk crystals with that warning, the HSE06 gaps were within 0.1 eV of VASP's. Its effect on the slabs is untested.", "warnings": ["Nothing tests how far the two crystals would react in time, or whether this interface could be grown. Other faces, endings or oxygen contents can give very different values."], "caution": "Some of these results are doubtful; see the notes after them.", "substrate": {"formula": "CaF2", "space_group": "Fm-3m", "lattice_lengths_A": [5.427, 5.427, 5.427], "face": "(111)", "cells_in_the_ending": 1, "outer_planes_before_relaxing": "F, Ca at 0.8 Å, F at 1.6 Å", "on_the_relaxed_bare_face": "each element's outermost atom lies at a depth of 0.0 Å for F and 0.8 Å for Ca", "hse06_gap_eV": 9.49, "r2scan_rvv10_gap_without_spin_orbit_coupling_eV": 7.94, "spin_orbit_coupling_included": false, "bare_ionisation_energy_eV": 9.65, "bare_electron_affinity_eV": 0.16}, "film": {"formula": "GaN", "space_group": "P6_3mc", "lattice_lengths_A": [3.182, 3.182, 5.183], "face": "(0001)A", "cells_in_the_ending": 4, "outer_planes_before_relaxing": "Ga₃, N₄ at 0.6 Å, Ga₄ at 2.6 Å", "on_the_relaxed_bare_face": "each element's outermost atom lies at a depth of 0.0 Å for Ga and 0.2 Å for N", "note": "The lattice lengths are the unstrained crystal's, and the bare levels the strained film's.", "hse06_gap_eV": 3.2, "r2scan_rvv10_gap_without_spin_orbit_coupling_eV": 2.32, "spin_orbit_coupling_included": true, "bare_ionisation_energy_eV": 6.05, "bare_electron_affinity_eV": 2.85}, "fit": "4 cells of GaN(0001)A on 3 of CaF₂(111), with [2-1-10] along [1-21], in 38.3 Å² and 126 atoms; the film is strained by +4.4% and +4.4% in the plane and −2.1% along its normal", "values": {"valence_offset_eV": 2.16, "conduction_offset_eV": -4.14, "work_of_separation_J_per_m2": 1.05, "shortest_distance_across_A": 1.96, "interface_dipole_eV": -1.45, "alignment": "straddling (type I), with the lower conduction edge in GaN and the higher valence edge in GaN"}, "standard_errors": {"work_of_separation_J_per_m2": 0.07, "valence_offset_eV": 0.79, "conduction_offset_eV": 0.79, "interface_dipole_eV": 1.43, "shortest_distance_across_A": 0.04}, "definitions": {"valence_offset_eV": "The film's valence edge less the substrate's.", "conduction_offset_eV": "The film's conduction edge less the substrate's.", "work_of_separation_J_per_m2": "The energy to part the interface into two relaxed slabs, with the film still strained.", "shortest_distance_across_A": "The shortest distance between an atom of the substrate and one of the film.", "interface_dipole_eV": "How far joining raises the film's levels against the substrate's, from where a common vacuum level puts them.", "standard_errors": "Rough allowances for tied endings, a field in a slab, charge in r²SCAN's bands or a semimetal's gap on the k-mesh. They aren't statistical, and leave out the method's own error."}, "search": ["the learned potential PET-MAD, with D3's dispersion, relaxed 32 placings of 2 pairs of endings, and has a work of separation of 1.13 J/m² for this one", "CaF₂ ends, before relaxing and in one cell of its face, in F, Ca at 0.8 Å, F at 1.6 Å", "GaN(0001)A is made neutral by a partly filled outer plane, and ends, before relaxing and in 4 cells of its face, in Ga₃, N₄ at 0.6 Å, Ga₄ at 2.6 Å"], "other_endings": ["in the same DFT with GaN ending in N, Ga₄ at 2.0 Å, N₄ at 2.6 Å, which ranks 0.03 J/m² behind: valence offset +3.73 eV, conduction offset −2.56 eV, dipole +1.40 eV and work of separation 0.91 J/m², with a bare ionisation energy of 7.33 eV for GaN and Ga–F nearest across (its joined cell's furthest atom, of F, moved 1.27 Å; less sure, for next to no gap in the joined cell, states deep in a bare slab's gap, a rearranged joined cell, a rearranged bare slab and the start of a reaction or of mixing)", "another pair of endings ties with the first, in this ranking or in the potential's alone, so its values could have come first"], "bonding": "shortest distance across 1.96 Å (Ga–F, the film's atom first); contacts within 1.17 times their covalent radii and 0.7 Å of both atoms' shortest: Ga–F 7.8 per nm² at 1.96 Å, N–Ca 7.8 per nm² at 2.40–2.41 Å", "structure": {"cell_A": [[0.0, 6.647, 0.0], [-5.756, -3.323, 0.0], [0.0, 0.0, 56.0]], "symbols": "F Ca F F Ca F F Ca F F Ca F F Ca F F Ca F F Ca F F Ca F F Ca F F Ca F F Ca F F Ca F F Ca F F Ca F F Ca F F Ca F F Ca F F Ca F Ga N N N N Ga Ga Ga Ga N N N N Ga Ga Ga Ga N N N N Ga Ga Ga Ga N N N N Ga Ga Ga Ga N N N N Ga Ga Ga Ga N N N N Ga Ga Ga Ga N N N N Ga Ga Ga Ga N N N N Ga Ga Ga Ga N N N N Ga Ga Ga", "substrate_atoms": 54, "positions_from_the_learned_potential_A": [[-3.83, 0.0, 6.91], [-1.92, 1.11, 7.72], [-3.83, 2.22, 8.51], [-1.92, 1.11, 10.05], [-3.84, 2.21, 10.83], [-3.84, -0.0, 11.62], [-3.84, 2.22, 13.19], [-3.84, 0.0, 13.97], [-1.92, 1.11, 14.76], [-3.84, 0.0, 16.32], [-1.92, 1.11, 17.11], [-3.84, 2.22, 17.89], [-1.92, 1.06, 19.46], [-3.79, 2.24, 20.24], [-3.84, -0.0, 21.02], [-3.9, 2.2, 22.68], [-3.84, 0.0, 23.24], [-2.01, 0.66, 24.67], [-5.75, 3.33, 6.91], [-3.84, 4.43, 7.72], [-5.75, -1.11, 8.51], [-3.84, 4.43, 10.05], [-0.0, 2.21, 10.83], [-5.76, 3.32, 11.62], [-5.76, -1.11, 13.19], [0.0, 0.0, 13.97], [-3.84, 4.43, 14.76], [0.0, 0.0, 16.32], [-3.84, 4.43, 17.11], [-5.76, -1.11, 17.89], [-3.88, -2.19, 19.46], [-0.05, 2.24, 20.23], [-0.0, 6.64, 21.02], [-5.71, -1.15, 22.68], [-0.0, 0.0, 23.23], [-4.2, -1.92, 24.67], [-1.91, 3.33, 6.91], [-5.75, 1.11, 7.72], [-1.91, 5.54, 8.51], [-5.76, 1.11, 10.05], [-1.92, -1.11, 10.83], [-1.92, 3.32, 11.62], [-1.92, 5.54, 13.19], [-1.92, 3.32, 13.97], [-5.76, 1.11, 14.76], [-1.92, 3.32, 16.32], [-5.76, 1.11, 17.11], [-1.92, 5.54, 17.89], [-5.72, 1.13, 19.46], [-1.92, 5.48, 20.24], [-1.92, 3.32, 20.88], [-1.91, -1.04, 22.68], [-1.93, 3.31, 25.57], [-5.33, 1.26, 24.66], [-0.96, 1.66, 49.09], [-0.97, 4.98, 46.98], [-0.97, 1.65, 47.17], [-3.85, -0.0, 46.98], [-3.85, 3.31, 46.98], [-1.96, 3.36, 46.63], [-1.96, -0.05, 46.62], [-4.75, -1.67, 46.62], [-4.81, 1.65, 46.66], [-1.92, 3.31, 44.62], [-1.92, 0.01, 44.62], [-4.82, -1.67, 44.62], [-4.81, 1.66, 44.61], [-0.96, 4.98, 44.12], [-0.97, 1.66, 44.1], [-3.85, -0.0, 44.12], [-3.85, 3.31, 44.12], [-0.97, 4.98, 42.13], [-0.97, 1.66, 42.13], [-3.85, -0.01, 42.13], [-3.85, 3.32, 42.13], [-1.93, 3.32, 41.55], [-1.93, -0.01, 41.55], [-4.81, -1.67, 41.55], [-4.81, 1.66, 41.55], [-1.93, 3.32, 39.59], [-1.93, -0.0, 39.59], [-4.81, -1.66, 39.59], [-4.81, 1.66, 39.59], [-0.97, 4.98, 39.02], [-0.97, 1.66, 39.02], [-3.85, -0.0, 39.02], [-3.85, 3.32, 39.02], [-0.97, 4.98, 37.06], [-0.97, 1.66, 37.06], [-3.85, -0.01, 37.06], [-3.85, 3.32, 37.06], [-1.93, 3.32, 36.48], [-1.93, -0.01, 36.48], [-4.81, -1.67, 36.48], [-4.81, 1.66, 36.48], [-1.93, 3.32, 34.52], [-1.93, -0.0, 34.52], [-4.81, -1.66, 34.52], [-4.81, 1.66, 34.52], [-0.97, 4.98, 33.94], [-0.97, 1.66, 33.94], [-3.85, -0.0, 33.94], [-3.85, 3.32, 33.94], [-0.97, 4.98, 31.98], [-0.97, 1.66, 31.98], [-3.85, -0.01, 31.98], [-3.85, 3.32, 31.98], [-1.93, 3.32, 31.4], [-1.93, -0.01, 31.4], [-4.81, -1.67, 31.4], [-4.81, 1.66, 31.4], [-1.93, 3.32, 29.46], [-1.93, 0.02, 29.45], [-4.78, -1.68, 29.45], [-4.83, 1.64, 29.45], [-1.02, 4.97, 28.85], [-0.95, 1.7, 28.85], [-3.85, -0.01, 28.92], [-3.82, 3.27, 28.85], [-1.04, 5.06, 26.91], [-0.86, 1.66, 26.92], [-3.85, -0.01, 26.93], [-3.9, 3.21, 26.92], [-1.89, 0.09, 26.55], [-4.74, -1.75, 26.55], [-4.91, 1.63, 26.54]], "relaxed_positions_A": [[-3.83, 0.0, 6.91], [-1.92, 1.11, 7.72], [-3.83, 2.22, 8.51], [-1.92, 1.11, 10.05], [-3.84, 2.21, 10.83], [-3.84, -0.0, 11.62], [-3.84, 2.22, 13.19], [-3.84, 0.0, 13.97], [-1.92, 1.11, 14.76], [-3.84, 0.0, 16.32], [-1.92, 1.11, 17.11], [-3.84, 2.22, 17.89], [-1.92, 1.06, 19.45], [-3.79, 2.24, 20.23], [-3.84, 0.0, 21.01], [-3.9, 2.2, 22.68], [-3.84, -0.0, 23.23], [-2.02, 0.67, 24.66], [-5.75, 3.33, 6.91], [-3.84, 4.43, 7.72], [-5.75, -1.11, 8.51], [-3.84, 4.43, 10.05], [-0.0, 2.21, 10.83], [-5.76, 3.32, 11.62], [-5.76, -1.11, 13.19], [0.0, 0.0, 13.97], [-3.84, 4.43, 14.76], [0.0, 0.0, 16.32], [-3.84, 4.43, 17.11], [-5.76, -1.11, 17.89], [-3.88, -2.19, 19.45], [-0.05, 2.24, 20.23], [-0.0, 6.65, 21.02], [-5.71, -1.16, 22.68], [-0.0, -0.0, 23.22], [-4.18, -1.92, 24.66], [-1.91, 3.33, 6.91], [-5.75, 1.11, 7.72], [-1.91, 5.54, 8.51], [-5.76, 1.11, 10.05], [-1.92, -1.11, 10.83], [-1.92, 3.32, 11.62], [-1.92, 5.54, 13.19], [-1.92, 3.32, 13.97], [-5.76, 1.11, 14.76], [-1.92, 3.32, 16.32], [-5.76, 1.11, 17.11], [-1.92, 5.54, 17.89], [-5.72, 1.13, 19.45], [-1.92, 5.48, 20.23], [-1.92, 3.32, 20.87], [-1.91, -1.04, 22.68], [-1.93, 3.31, 25.52], [-5.33, 1.25, 24.65], [-0.96, 1.66, 49.08], [-0.97, 4.98, 46.97], [-0.97, 1.65, 47.16], [-3.85, -0.01, 46.97], [-3.85, 3.31, 46.97], [-1.95, 3.36, 46.62], [-1.95, -0.05, 46.62], [-4.75, -1.67, 46.62], [-4.81, 1.65, 46.65], [-1.92, 3.3, 44.61], [-1.92, 0.0, 44.61], [-4.82, -1.67, 44.61], [-4.81, 1.65, 44.6], [-0.96, 4.98, 44.12], [-0.97, 1.65, 44.09], [-3.85, -0.0, 44.12], [-3.85, 3.31, 44.11], [-0.97, 4.98, 42.12], [-0.97, 1.65, 42.12], [-3.85, -0.01, 42.12], [-3.85, 3.32, 42.12], [-1.93, 3.32, 41.54], [-1.93, -0.01, 41.54], [-4.81, -1.67, 41.54], [-4.81, 1.65, 41.54], [-1.93, 3.32, 39.58], [-1.93, -0.0, 39.58], [-4.8, -1.67, 39.58], [-4.8, 1.66, 39.58], [-0.97, 4.98, 39.01], [-0.97, 1.66, 39.01], [-3.85, -0.01, 39.01], [-3.85, 3.32, 39.01], [-0.97, 4.98, 37.05], [-0.97, 1.65, 37.05], [-3.85, -0.01, 37.05], [-3.85, 3.32, 37.05], [-1.93, 3.32, 36.47], [-1.93, -0.01, 36.47], [-4.81, -1.67, 36.47], [-4.81, 1.65, 36.47], [-1.93, 3.32, 34.51], [-1.93, -0.0, 34.51], [-4.8, -1.67, 34.51], [-4.8, 1.66, 34.51], [-0.97, 4.98, 33.93], [-0.97, 1.66, 33.93], [-3.85, -0.01, 33.93], [-3.85, 3.32, 33.93], [-0.97, 4.98, 31.97], [-0.97, 1.65, 31.97], [-3.85, -0.01, 31.97], [-3.85, 3.32, 31.97], [-1.93, 3.32, 31.39], [-1.93, -0.01, 31.39], [-4.81, -1.67, 31.39], [-4.81, 1.65, 31.39], [-1.93, 3.32, 29.45], [-1.93, 0.02, 29.44], [-4.78, -1.68, 29.44], [-4.83, 1.64, 29.44], [-1.02, 4.98, 28.83], [-0.94, 1.7, 28.84], [-3.85, -0.01, 28.91], [-3.82, 3.27, 28.84], [-1.04, 5.07, 26.9], [-0.85, 1.66, 26.9], [-3.85, -0.01, 26.92], [-3.9, 3.21, 26.9], [-1.9, 0.1, 26.53], [-4.73, -1.75, 26.53], [-4.91, 1.63, 26.53]], "largest_force_eV_per_A": 0.028}, "notes_on_the_results": {"warnings": ["The slab of GaN carries a field, by which its levels are put 0.13 eV lower at the interface than in its middle. The values are less sure for that.", "Alone, the slab of GaN has states deep in its gap, as a face that isn't fully reconstructed does. Its bare levels, the dipole and the work may therefore be far from a real surface's, and so may the line-up where the crystals hardly bond.", "The joined cell has next to no gap in r²SCAN, so the offsets depend on how the states there are filled.", "The joined cell has rearranged, moving an atom of Ca in CaF₂ by 2.1 Å, and another search could end elsewhere.", "The crystals have begun to react or mix, and the values include that. These atoms have lost at least half of their shortest bonds to their own crystal, and are bonded to the other: 1 Ca of CaF₂ (from F to N)."]}, "run_times": ["structure search with the learned potential PET-MAD and D3 (126 atoms): 299 s on 16 vCPUs (Intel Xeon).", "r²SCAN+rVV10 potentials and edges of a bulk crystal in our DFT code, 2 runs (3 to 4 atoms): 6 to 9 s each on 16 vCPUs (Intel Xeon).", "HSE06 band edges of a bulk crystal in our DFT code, 2 runs (3 to 4 atoms): 5 to 9 s each on 16 vCPUs (Intel Xeon).", "r²SCAN+rVV10 relaxation of a slab in our DFT code, 5 runs (54 to 126 atoms): 70 to 817 s each on 16 vCPUs (AMD EPYC, Intel Xeon).", "r²SCAN+rVV10 single point of a slab in our DFT code, 5 runs (54 to 126 atoms): 23 to 144 s each on 16 vCPUs (AMD EPYC, Intel Xeon)."]}